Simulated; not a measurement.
{"series": "The ideal strength of L1₂ crystals in shear on (1 1 1) along [1 1 -2]", "what_changes": "the crystal", "about": "These values are gathered from the members' own records, and the series may have further members that aren't given here. A pair of members is compared in the methods that have both. The methods disagree on it if two put it in opposite orders, each by more than any stated margin, and it's otherwise too close to tell if one is within that margin. Signs are counted likewise. A percentage is null where the mean size is within the margin. Agreement between methods doesn't show that they're right.", "quantities": [{"quantity": "the peak stress, in GPa", "methods_and_checks": ["The ideal strength is the first peak of the true stress against the engineering strain, along a path that keeps the cell's periodicity and the symmetry that the load leaves. It is an upper bound for a crystal with no defects, and real ones usually fail far below it. Each functional followed its own path in VASP 6.6.1 (a patched build). On the cases calculated so far, the main method missed its check against published measurements, most of them taken from abstracts or at second hand: a crystal's lowest limit in shear differed from the stress at an indenter's first pop-in by 38% (1.9 GPa) at the median of 22 crystals, and was the higher in 12, and the order was right in 83% of the pairs whose measurements differ by over 30%."], "members": [{"member": "L1₂ Al3Sc", "r2SCAN": 7.26, "PBEsol": 6.72, "RPBE": 5.93}, {"member": "L1₂ Ni3Al", "note": "In PBEsol the path becomes unstable at about 13.5% strain and 4.13 GPa, which is 97% of its highest stress, by a soft phonon at q = (0.5, 0.5, 0.5). Beyond that the crystal would leave this path. It may fail there, or turn into a less symmetric form that carries more, which wasn't followed.", "PBEsol": 4.24, "r2SCAN": 5.62, "RPBE": 4.04}, {"member": "L1₂ Ni3Si", "note": "In r²SCAN the path becomes unstable at about 5.7% strain and 4.98 GPa, which is 56% of its highest stress, by a soft phonon at q = (0.5, 0.5, 0.5). Beyond that the crystal would leave this path. It may fail there, or turn into a less symmetric form that carries more, which wasn't followed.", "r2SCAN": 8.85, "PBEsol": 8.72, "RPBE": 7.33}], "agreement": {"margin": 0.2, "all methods": {"on_each_member's_sign": {"agree": 3, "disagree": 0}, "on_each_pair's_order": {"agree": 3, "disagree": 0}}, "PBEsol against r2SCAN": {"on_each_member's_sign": {"agree": 3, "disagree": 0}, "on_each_pair's_order": {"agree": 3, "disagree": 0}, "mean_difference": -0.683, "mean_absolute_difference_as_percent_of_the_mean_size": 9.4, "mean_absolute_difference_in_changes_between_members_as_percent_of_their_mean_size": 38.7}, "RPBE against r2SCAN": {"on_each_member's_sign": {"agree": 3, "disagree": 0}, "on_each_pair's_order": {"agree": 3, "disagree": 0}, "mean_difference": -1.48, "mean_absolute_difference_as_percent_of_the_mean_size": 20.4, "mean_absolute_difference_in_changes_between_members_as_percent_of_their_mean_size": 7.7}}}, {"quantity": "the strain at the peak, in per cent", "methods_and_checks": ["The ideal strength is the first peak of the true stress against the engineering strain, along a path that keeps the cell's periodicity and the symmetry that the load leaves. It is an upper bound for a crystal with no defects, and real ones usually fail far below it. Each functional followed its own path in VASP 6.6.1 (a patched build). On the cases calculated so far, the main method missed its check against published measurements, most of them taken from abstracts or at second hand: a crystal's lowest limit in shear differed from the stress at an indenter's first pop-in by 38% (1.9 GPa) at the median of 22 crystals, and was the higher in 12, and the order was right in 83% of the pairs whose measurements differ by over 30%."], "members": [{"member": "L1₂ Al3Sc", "r2SCAN": 21.0, "PBEsol": 19.9, "RPBE": 21.0}, {"member": "L1₂ Ni3Al", "note": "In PBEsol the path becomes unstable at about 13.5% strain and 4.13 GPa, which is 97% of its highest stress, by a soft phonon at q = (0.5, 0.5, 0.5). Beyond that the crystal would leave this path. It may fail there, or turn into a less symmetric form that carries more, which wasn't followed.", "PBEsol": 17.5, "r2SCAN": 15.2, "RPBE": 14.0}, {"member": "L1₂ Ni3Si", "note": "In r²SCAN the path becomes unstable at about 5.7% strain and 4.98 GPa, which is 56% of its highest stress, by a soft phonon at q = (0.5, 0.5, 0.5). Beyond that the crystal would leave this path. It may fail there, or turn into a less symmetric form that carries more, which wasn't followed.", "r2SCAN": 15.8, "PBEsol": 15.8, "RPBE": 15.9}], "agreement": {"margin": 2.0, "all methods": {"on_each_member's_sign": {"agree": 3, "disagree": 0}, "on_each_pair's_order": {"agree": 2, "disagree": 0, "too_close_to_tell": 1}}, "PBEsol against r2SCAN": {"on_each_member's_sign": {"agree": 3, "disagree": 0}, "on_each_pair's_order": {"agree": 2, "disagree": 0, "too_close_to_tell": 1}, "mean_difference": 0.4, "mean_absolute_difference_as_percent_of_the_mean_size": 6.5, "mean_absolute_difference_in_changes_between_members_as_percent_of_their_mean_size": 58.6}, "RPBE against r2SCAN": {"on_each_member's_sign": {"agree": 3, "disagree": 0}, "on_each_pair's_order": {"agree": 2, "disagree": 0, "too_close_to_tell": 1}, "mean_difference": -0.367, "mean_absolute_difference_as_percent_of_the_mean_size": 2.5, "mean_absolute_difference_in_changes_between_members_as_percent_of_their_mean_size": 22.4}}}]}